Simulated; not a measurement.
{"series": "Pairs of Sr on a site of Hf with a defect between the sites in monoclinic HfO2, at the charge -1", "what_changes": "the partner", "about": "These values are gathered from the members' own records, and the series may have further members that aren't given here. A pair of members is compared in the methods that have both. The methods disagree on it if two put it in opposite orders, each by more than any stated margin, and it's otherwise too close to tell if one is within that margin. Signs are counted likewise. A percentage is null where the mean size is within the margin. Agreement between methods doesn't show that they're right.", "quantities": [{"quantity": "the relaxation volume with the Fermi level tied to the valence band's edge, in Å³", "methods_and_checks": ["Plane-wave PAW DFT, from supercells' stresses, with each method on its own lattice. Against measurements, and as a share of their mean size, HSE06 missed the volumes of 12 dopants in Si, Ge, GaAs and diamond by 20% on average, the pressure shifts of 16 levels in Si, Ge, GaAs and InP by 19%, and the traceless dipoles of 6 defects in Si and diamond by 26%, with every clear sign right. Most of those levels' shifts are largely the band's own. No other host was checked, and so no oxide or nitride."], "members": [{"member": "an interstitial Cu", "HSE06": 16.9, "DD-r²SCAN": 17.3, "r²SCAN": 17.1}, {"member": "an interstitial H", "HSE06": 13.7, "DD-r²SCAN": 14.0, "r²SCAN": 14.1}, {"member": "an interstitial Li", "HSE06": 16.3, "DD-r²SCAN": 17.2, "r²SCAN": 17.2}], "agreement": {"margin": 0.7, "all methods": {"on_each_member's_sign": {"agree": 3, "disagree": 0}, "on_each_pair's_order": {"agree": 2, "disagree": 0, "too_close_to_tell": 1}}, "DD-r²SCAN against HSE06": {"on_each_member's_sign": {"agree": 3, "disagree": 0}, "on_each_pair's_order": {"agree": 2, "disagree": 0, "too_close_to_tell": 1}, "mean_difference": 0.533, "mean_absolute_difference_as_percent_of_the_mean_size": 3.4, "mean_absolute_difference_in_changes_between_members_as_percent_of_their_mean_size": 18.7}, "r²SCAN against HSE06": {"on_each_member's_sign": {"agree": 3, "disagree": 0}, "on_each_pair's_order": {"agree": 2, "disagree": 0, "too_close_to_tell": 1}, "mean_difference": 0.5, "mean_absolute_difference_as_percent_of_the_mean_size": 3.2, "mean_absolute_difference_in_changes_between_members_as_percent_of_their_mean_size": 21.9}}}]}